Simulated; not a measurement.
{"formula": "CuAlGeS4", "space_group": "I-4", "property": "elastic stiffness", "method": {"name": "r²SCAN, from the stresses under strains of about 1% with the atoms relaxed, at 0 K", "program": "dft", "known_error": "In our tests of r²SCAN on semiconductors and insulators without moments, the bulk modulus was typically 6% from the measured one (167 crystals), and the shear modulus 4%, mostly too high (57)."}, "notes": ["The constants are the independent ones, in Voigt's notation, with x along a and y in the plane of a and b.", "The first three moduli are a polycrystal's, as Hill's means of Reuss's and Voigt's bounds, and they give the sound speeds and the Debye temperature. The hydrostatic bulk modulus is a single crystal's, in the limit of zero pressure. The minimum conductivity is Cahill's estimate of what vibrations alone would carry in the same solid fully disordered, at high temperature, and isn't the crystal's.", "An elastically stable crystal can still have unstable vibrations.", "The remaining notes are on the crystal's structure and ground state.", "r²SCAN puts Cu's and Ag's filled d levels too high, so such a compound's gap is typically 0.6 to 1.1 eV too narrow, and can close."], "structure": {"cell": {"a": 5.255, "c": 10.185}, "sites": [["Cu", "2a", 0, 0, 0], ["Al", "2c", 0, 0.5, 0.25], ["Ge", "2b", 0, 0, 0.5], ["S", "8g", 0.2391, 0.2496, 0.6287]], "relaxed_in": "r²SCAN", "starting_structure": "a guess, made by putting other elements into another crystal's structure, and relaxing or resizing it with learned potentials"}, "values": {"bulk_modulus_GPa": 53.0, "shear_modulus_GPa": 33.6, "young_modulus_GPa": 83.1, "poisson_ratio": 0.24, "elastically_stable": true, "elastic_constants_GPa": {"C11": 79.4, "C12": 35.9, "C13": 40.5, "C33": 85.1, "C44": 45.0, "C66": 47.3, "C16": 0.4}, "density_g_per_cm3": 3.44, "hydrostatic_bulk_modulus_GPa": 52.8, "bulk_modulus_bounds_GPa": [52.8, 53.1], "shear_modulus_bounds_GPa": [31.2, 35.9], "universal_anisotropy_index": 0.77, "bulk_over_shear_modulus": 1.58, "young_moduli_along_x_y_z_GPa": [55.5, 55.5, 56.6], "linear_compressibilities_along_x_y_z_per_TPa": [6.83, 6.83, 5.25], "longitudinal_sound_speed_km_per_s": 5.33, "transverse_sound_speed_km_per_s": 3.12, "mean_sound_speed_km_per_s": 3.46, "debye_temperature_K": 379, "minimum_lattice_thermal_conductivity_W_per_m_K": 0.87}, "measured": ["Measured on CuAlGeS4 (tetragonal): density 3.35 g/cm³ (directly measured density).", "Measured on CuAlGeS4 (tetragonal): density 3.4 g/cm³ (calculated from lattice parameters, X-ray).", "Measured on CuAlGeS4 (tetragonal): density 3.35 g/cm³ (directly measured)."], "ground_state": {"method": "r²SCAN", "program": "dft", "energy_above_hull_meV_per_atom": 3, "magnetic_order": "none"}, "run_times": {"this_property": ["r²SCAN relaxation in a fixed cell for the elastic constants, 3 runs (7 atoms, 128 k-points): from 9 s (1 step) to 22 s (4 steps) on 4 vCPUs (AMD EPYC), summing to 52 s.", "r²SCAN relaxation in a fixed cell for the elastic constants, 2 runs (7 atoms, 128 k-points, 5 steps): 14 s each on 16 vCPUs (AMD EPYC).", "Together these used 11 vCPU-minutes."]}}